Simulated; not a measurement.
{"material": "Fm-3m HfO₂(110) on F-43m CdS(110)", "family": "junctions of semiconductors and insulators", "design": {"substrate": "CdS F-43m", "film": "HfO2 Fm-3m", "fit": 1}, "method": "One abrupt interface between two stoichiometric slabs in vacuum, at 0 K, with the film strained to the substrate. Indices are on the axes of each space group's standard setting. Each crystal was relaxed beforehand in r²SCAN+rVV10 in VASP. The learned potential PET-MAD ranked its faces and endings, and with D3 chose the arrangement, and but for magnetic metals and some other magnets set the film's thinning and inner displacements and each slab's far face, which DFT holds as they are. r²SCAN+rVV10 in our DFT code (PAW, 480 eV, dipole correction) relaxed up to 6 Å on each side of the interface, and the same atoms of each slab alone, for up to three pairs of endings. The values are those of the pair with the highest work of separation less the cost of its two cuts, which is the potential's less what the bare slabs gain in DFT. Band edges are those of the unstrained bulk crystals in HSE06, plus any spin–orbit shift from r²SCAN in VASP, lined up by the atoms' potentials in each slab's middle, and followed to the interface along any field there.", "check_against_measurements": {"summary": "The valence offsets were compared with published measurements on 103 pairs, whatever face was measured, and the conduction offsets on 40, many of them derived from measured gaps. They were 0.91 and 0.93 eV off (root mean square). Half of the valence offsets were within 0.38 eV, but 19 missed by over 1 eV, and the worst by 3.9 eV. Sorted afterwards, those with a face that is said to be made neutral by a partly filled plane, or with a warning of a field, did no better than predicting no change, and those with a gap of over 6 eV were about 1.2 eV off. The work and the dipole are unchecked. About a fifth of the library was added after this comparison: most of its magnets, ordered alloys and semimetals, every crystal of over 24 atoms, and those with Pr, Nd or a noble gas.", "properties": {"valence offset": {"bar": "missed, with a mean error in a change of 0.92 eV, against a bar of 0.35 and 1.76 for predicting no change", "least_change_taken_as_resolved": "0.95 eV"}, "conduction offset": {"bar": "missed, with a mean error in a change of 0.70 eV, against a bar of 0.35 and 1.42 for predicting no change", "least_change_taken_as_resolved": "0.95 eV"}}}, "known_limit": "Our DFT code often warns that a k-mesh, which is shifted off Γ, lacks the crystal's symmetry. For 107 bulk crystals with that warning, the HSE06 gaps were within 0.1 eV of VASP's. Its effect on the slabs is untested.", "warnings": ["Nothing tests how far the two crystals would react in time, or whether this interface could be grown. Other faces, endings or oxygen contents can give very different values."], "substrate": {"formula": "CdS", "space_group": "F-43m", "lattice_lengths_A": [5.862, 5.862, 5.862], "face": "(110)", "cells_in_the_ending": 1, "outer_planes_before_relaxing": "CdS, CdS at 2.1 Å", "on_the_relaxed_bare_face": "each element's outermost atom lies at a depth of 0.0 Å for S and 0.7 Å for Cd", "hse06_gap_eV": 2.11, "r2scan_rvv10_gap_without_spin_orbit_coupling_eV": 1.5, "spin_orbit_coupling_included": true, "bare_ionisation_energy_eV": 6.7, "bare_electron_affinity_eV": 4.59}, "film": {"formula": "HfO2", "space_group": "Fm-3m", "lattice_lengths_A": [5.038, 5.038, 5.038], "face": "(110)", "cells_in_the_ending": 1, "outer_planes_before_relaxing": "HfO₂, HfO₂ at 1.8 Å", "on_the_relaxed_bare_face": "each element's outermost atom lies at a depth of 0.0 Å for O and 0.3 Å for Hf", "note": "The lattice lengths are the unstrained crystal's, and the bare levels the strained film's.", "hse06_gap_eV": 5.43, "r2scan_rvv10_gap_without_spin_orbit_coupling_eV": 4.29, "spin_orbit_coupling_included": true, "bare_ionisation_energy_eV": 6.68, "bare_electron_affinity_eV": 1.24}, "fit": "4 cells of HfO₂(110) on 3 of CdS(110), with [1-10] along [1-1-2], in 72.9 Å² and 198 atoms; the film is strained by +0.8% and +0.8% in the plane and −0.6% along its normal", "values": {"valence_offset_eV": -1.14, "conduction_offset_eV": 2.18, "work_of_separation_J_per_m2": 0.75, "shortest_distance_across_A": 2.18, "interface_dipole_eV": -1.16, "alignment": "straddling (type I), with the lower conduction edge in CdS and the higher valence edge in CdS"}, "standard_errors": {}, "definitions": {"valence_offset_eV": "The film's valence edge less the substrate's.", "conduction_offset_eV": "The film's conduction edge less the substrate's.", "work_of_separation_J_per_m2": "The energy to part the interface into two relaxed slabs, with the film still strained.", "shortest_distance_across_A": "The shortest distance between an atom of the substrate and one of the film.", "interface_dipole_eV": "How far joining raises the film's levels against the substrate's, from where a common vacuum level puts them."}, "search": ["the learned potential PET-MAD, with D3's dispersion, relaxed 32 placings, and has a work of separation of 0.75 J/m² for this one", "CdS ends, before relaxing and in one cell of its face, in CdS, CdS at 2.1 Å", "HfO₂ ends, before relaxing and in one cell of its face, in HfO₂, HfO₂ at 1.8 Å"], "other_endings": [], "bonding": "shortest distance across 2.18 Å (O–Cd, the film's atom first); contacts within 1.17 times their covalent radii and 0.7 Å of both atoms' shortest: O–Cd 4.1 per nm² at 2.18–2.23 Å, Hf–S 4.1 per nm² at 2.62–2.87 Å", "structure": {"cell_A": [[4.145, 5.862, 0.0], [-8.29, 5.862, 0.0], [0.0, 0.0, 56.0]], "symbols": "Cd S Cd S Cd S Cd S Cd S Cd S Cd S Cd S Cd S Cd S Cd S Cd S Cd S Cd S Cd S Cd S Cd S Cd S Cd S Cd S Cd S Cd S Cd S Cd S Cd S Cd S Cd S Cd S Cd S Cd S Cd S Cd S Cd S Hf O O Hf O O Hf O O Hf O O Hf O O Hf O O Hf O O Hf O O Hf O O Hf O O Hf O O Hf O O Hf O O Hf O O Hf O O Hf O O Hf O O Hf O O Hf O O Hf O O Hf O O Hf O O Hf O O Hf O O Hf O O Hf O O Hf O O Hf O O Hf O O Hf O O Hf O O Hf O O Hf O O Hf O O Hf O O Hf O O Hf O O Hf O O Hf O O Hf O O Hf O O Hf O O Hf O O Hf O O", "substrate_atoms": 66, "positions_from_the_learned_potential_A": [[-4.14, 6.3, 8.19], [-2.06, 7.45, 7.54], [-2.07, 8.83, 9.64], [-4.14, 10.28, 9.81], [-4.14, 5.91, 11.87], [-2.07, 7.37, 11.78], [-2.07, 8.79, 13.88], [-4.15, 10.26, 13.88], [-4.15, 5.86, 15.95], [-2.07, 7.33, 15.95], [-2.07, 8.79, 18.03], [-4.15, 10.26, 18.03], [-4.15, 5.86, 20.1], [-2.07, 7.33, 20.1], [-2.07, 8.79, 22.17], [-4.15, 10.26, 22.17], [-4.16, 5.8, 24.27], [-2.15, 7.34, 24.29], [-2.22, 8.47, 26.64], [-3.94, 10.55, 26.6], [-4.33, 5.53, 28.4], [-1.98, 6.37, 28.05], [0.01, 0.44, 8.19], [-6.21, 7.45, 7.54], [2.08, 2.96, 9.64], [0.01, 4.42, 9.81], [0.0, 0.05, 11.87], [-6.21, 7.37, 11.78], [2.07, 2.93, 13.88], [0.0, 4.4, 13.88], [0.0, 0.0, 15.95], [-6.22, 7.33, 15.95], [2.07, 2.93, 18.03], [0.0, 4.4, 18.03], [0.0, 0.0, 20.1], [-6.22, 7.33, 20.1], [2.07, 2.93, 22.17], [0.0, 4.4, 22.17], [-8.22, 5.83, 24.31], [-6.16, 7.32, 24.17], [-5.8, 8.99, 25.99], [0.14, 4.12, 25.98], [0.0, 1.11, 28.14], [-5.82, 7.6, 28.1], [0.01, 6.3, 8.19], [-2.06, 1.59, 7.54], [-2.07, 2.96, 9.64], [-4.14, 4.42, 9.81], [0.0, 5.91, 11.87], [-2.07, 1.51, 11.78], [-2.07, 2.93, 13.88], [-4.15, 4.4, 13.88], [0.0, 5.86, 15.95], [-2.07, 1.47, 15.95], [-2.07, 2.93, 18.03], [-4.15, 4.4, 18.03], [0.0, 5.86, 20.1], [-2.07, 1.47, 20.1], [-2.07, 2.93, 22.17], [-4.15, 4.4, 22.17], [-0.05, 5.94, 24.2], [2.1, 7.28, 24.2], [-2.21, 3.16, 26.04], [-4.45, 4.23, 26.24], [0.5, 5.52, 27.94], [-2.39, 1.78, 28.14], [0.28, 8.46, 48.12], [0.3, 6.25, 48.39], [2.47, 4.71, 48.46], [1.36, 5.5, 46.85], [3.33, 6.31, 46.62], [-0.78, 4.82, 46.56], [-1.39, 5.24, 44.59], [0.89, 5.84, 44.79], [2.98, 4.35, 44.63], [1.7, 5.26, 42.93], [1.69, 3.07, 42.93], [1.7, 7.46, 42.93], [-1.41, 5.26, 41.16], [0.66, 6.0, 41.16], [2.74, 4.53, 41.16], [1.7, 5.26, 39.39], [1.69, 3.07, 39.39], [-0.37, 4.53, 39.39], [-1.41, 5.26, 37.62], [0.66, 6.0, 37.62], [2.74, 4.53, 37.62], [1.7, 5.26, 35.84], [1.69, 3.07, 35.85], [-0.37, 4.53, 35.84], [-1.4, 5.22, 34.08], [0.41, 6.21, 34.22], [2.32, 4.53, 33.92], [1.7, 5.09, 31.96], [1.71, 2.78, 32.03], [-0.23, 4.53, 32.38], [-1.37, 5.22, 30.58], [0.57, 5.28, 30.11], [2.96, 4.41, 30.48], [-3.86, 11.39, 48.12], [-3.85, 9.18, 48.39], [-1.67, 7.64, 48.46], [-2.79, 8.43, 46.85], [-0.82, 9.24, 46.62], [-4.93, 7.75, 46.56], [-5.53, 8.17, 44.59], [-3.25, 8.77, 44.79], [-1.17, 7.28, 44.63], [-2.45, 8.19, 42.93], [-2.45, 6.0, 42.93], [-2.44, 10.39, 42.93], [-5.56, 8.19, 41.16], [-3.49, 8.93, 41.16], [-1.41, 7.46, 41.16], [-2.45, 8.19, 39.39], [-2.45, 6.0, 39.39], [-4.52, 7.46, 39.39], [-5.56, 8.19, 37.62], [-3.49, 8.93, 37.62], [-1.41, 7.46, 37.62], [-2.45, 8.19, 35.84], [-2.45, 6.0, 35.85], [-4.52, 7.46, 35.84], [-5.6, 8.28, 34.09], [-3.77, 9.15, 34.27], [-1.62, 7.64, 33.98], [-2.23, 8.1, 32.07], [-2.41, 5.85, 32.22], [-4.27, 7.51, 32.3], [-5.21, 8.18, 30.57], [-3.28, 8.87, 30.35], [-0.98, 7.34, 30.69], [-1.79, 5.53, 48.12], [-1.78, 3.32, 48.39], [0.4, 1.78, 48.46], [-0.71, 2.57, 46.85], [1.25, 3.37, 46.62], [1.29, 7.75, 46.56], [0.68, 8.17, 44.59], [-1.18, 2.9, 44.79], [0.91, 1.42, 44.63], [-0.38, 2.33, 42.93], [3.77, 6.0, 42.93], [-0.37, 4.53, 42.93], [0.66, 8.19, 41.16], [-1.42, 3.07, 41.16], [0.66, 1.6, 41.16], [-0.38, 2.33, 39.39], [3.77, 6.0, 39.39], [1.7, 7.46, 39.39], [0.66, 8.19, 37.62], [-1.42, 3.07, 37.62], [0.66, 1.6, 37.62], [-0.38, 2.33, 35.84], [3.77, 6.0, 35.85], [1.7, 7.46, 35.84], [0.6, 8.21, 34.15], [-1.59, 3.08, 33.93], [0.55, 1.73, 34.06], [-0.36, 2.19, 32.12], [3.89, 5.85, 32.42], [1.75, 7.16, 31.98], [-3.31, 2.48, 30.56], [-1.39, 3.19, 30.63], [0.25, 1.17, 30.34], [-5.94, 8.46, 48.12], [-5.92, 6.25, 48.39], [-3.74, 4.71, 48.46], [-4.86, 5.5, 46.85], [-2.89, 6.31, 46.62], [-2.85, 10.68, 46.56], [-3.46, 11.1, 44.59], [-5.33, 5.84, 44.79], [-3.24, 4.35, 44.63], [-4.52, 5.26, 42.93], [-0.38, 8.93, 42.93], [-4.52, 7.46, 42.93], [-3.48, 11.12, 41.16], [-5.56, 6.0, 41.16], [-3.48, 4.53, 41.16], [-4.52, 5.26, 39.39], [-0.38, 8.93, 39.39], [-2.44, 10.39, 39.39], [-3.48, 11.12, 37.62], [-5.56, 6.0, 37.62], [-3.48, 4.53, 37.62], [-4.52, 5.26, 35.84], [-0.38, 8.93, 35.85], [-2.44, 10.39, 35.84], [-3.45, 11.16, 34.16], [-5.67, 6.1, 33.96], [-3.59, 4.67, 34.12], [-4.49, 5.29, 32.29], [-4.24, 3.16, 32.29], [-2.32, 10.19, 32.39], [-3.4, 11.0, 30.82], [-5.61, 6.04, 30.64], [-3.51, 4.49, 30.22]], "relaxed_positions_A": [[-4.14, 6.3, 8.19], [-2.06, 7.45, 7.54], [-2.07, 8.83, 9.64], [-4.14, 10.28, 9.81], [-4.14, 5.91, 11.87], [-2.07, 7.37, 11.78], [-2.07, 8.79, 13.88], [-4.15, 10.26, 13.88], [-4.15, 5.86, 15.95], [-2.07, 7.33, 15.95], [-2.07, 8.79, 18.03], [-4.15, 10.26, 18.03], [-4.15, 5.86, 20.1], [-2.07, 7.33, 20.1], [-2.07, 8.79, 22.17], [-4.15, 10.26, 22.17], [-4.15, 5.82, 24.25], [-2.14, 7.34, 24.29], [-2.21, 8.49, 26.63], [-3.92, 10.56, 26.61], [-4.31, 5.52, 28.38], [-1.97, 6.41, 28.05], [0.01, 0.44, 8.19], [-6.21, 7.45, 7.54], [2.08, 2.96, 9.64], [0.01, 4.42, 9.81], [0.0, 0.05, 11.87], [-6.21, 7.37, 11.78], [2.07, 2.93, 13.88], [0.0, 4.4, 13.88], [0.0, 0.0, 15.95], [-6.22, 7.33, 15.95], [2.07, 2.93, 18.03], [0.0, 4.4, 18.03], [0.0, 0.0, 20.1], [-6.22, 7.33, 20.1], [2.07, 2.93, 22.17], [0.0, 4.4, 22.17], [-8.2, 5.83, 24.31], [-6.15, 7.33, 24.18], [-5.79, 9.0, 26.02], [0.15, 4.11, 25.99], [0.01, 1.14, 28.15], [-5.81, 7.59, 28.11], [0.01, 6.3, 8.19], [-2.06, 1.59, 7.54], [-2.07, 2.96, 9.64], [-4.14, 4.42, 9.81], [0.0, 5.91, 11.87], [-2.07, 1.51, 11.78], [-2.07, 2.93, 13.88], [-4.15, 4.4, 13.88], [0.0, 5.86, 15.95], [-2.07, 1.47, 15.95], [-2.07, 2.93, 18.03], [-4.15, 4.4, 18.03], [0.0, 5.86, 20.1], [-2.07, 1.47, 20.1], [-2.07, 2.93, 22.17], [-4.15, 4.4, 22.17], [-0.04, 5.93, 24.2], [2.11, 7.27, 24.19], [-2.22, 3.15, 26.04], [-4.44, 4.25, 26.21], [0.5, 5.52, 27.95], [-2.39, 1.77, 28.15], [0.27, 8.46, 48.14], [0.29, 6.25, 48.41], [2.47, 4.71, 48.47], [1.35, 5.5, 46.86], [3.32, 6.31, 46.63], [-0.79, 4.82, 46.57], [-1.4, 5.24, 44.6], [0.88, 5.84, 44.8], [2.97, 4.35, 44.64], [1.69, 5.26, 42.94], [1.68, 3.07, 42.94], [1.69, 7.46, 42.94], [-1.42, 5.26, 41.17], [0.65, 6.0, 41.17], [2.73, 4.53, 41.17], [1.69, 5.26, 39.4], [1.68, 3.07, 39.4], [-0.38, 4.53, 39.4], [-1.42, 5.26, 37.63], [0.65, 6.0, 37.63], [2.73, 4.53, 37.63], [1.69, 5.26, 35.86], [1.68, 3.07, 35.86], [-0.38, 4.53, 35.86], [-1.41, 5.23, 34.08], [0.41, 6.21, 34.24], [2.34, 4.55, 33.93], [1.69, 5.09, 31.96], [1.7, 2.79, 32.04], [-0.24, 4.55, 32.4], [-1.39, 5.21, 30.59], [0.56, 5.26, 30.12], [2.96, 4.4, 30.5], [-3.87, 11.39, 48.14], [-3.86, 9.18, 48.41], [-1.68, 7.64, 48.47], [-2.79, 8.43, 46.86], [-0.83, 9.24, 46.63], [-4.93, 7.75, 46.57], [-5.54, 8.17, 44.6], [-3.26, 8.77, 44.8], [-1.18, 7.28, 44.64], [-2.46, 8.19, 42.94], [-2.46, 6.0, 42.94], [-2.45, 10.39, 42.94], [-5.57, 8.19, 41.17], [-3.5, 8.93, 41.17], [-1.42, 7.46, 41.17], [-2.46, 8.19, 39.4], [-2.46, 6.0, 39.4], [-4.53, 7.46, 39.4], [-5.57, 8.19, 37.63], [-3.5, 8.93, 37.63], [-1.42, 7.46, 37.63], [-2.46, 8.19, 35.86], [-2.46, 6.0, 35.86], [-4.53, 7.46, 35.86], [-5.61, 8.27, 34.1], [-3.78, 9.14, 34.28], [-1.62, 7.63, 33.98], [-2.24, 8.11, 32.08], [-2.44, 5.84, 32.23], [-4.28, 7.52, 32.33], [-5.22, 8.19, 30.59], [-3.28, 8.86, 30.37], [-0.98, 7.32, 30.73], [-1.8, 5.53, 48.14], [-1.78, 3.32, 48.41], [0.39, 1.78, 48.47], [-0.72, 2.57, 46.86], [1.25, 3.37, 46.63], [1.28, 7.75, 46.57], [0.67, 8.17, 44.6], [-1.19, 2.9, 44.8], [0.9, 1.42, 44.64], [-0.38, 2.33, 42.94], [3.76, 6.0, 42.94], [-0.38, 4.53, 42.94], [0.65, 8.19, 41.17], [-1.42, 3.07, 41.17], [0.66, 1.6, 41.17], [-0.38, 2.33, 39.4], [3.76, 6.0, 39.4], [1.69, 7.46, 39.4], [0.65, 8.19, 37.63], [-1.42, 3.07, 37.63], [0.66, 1.6, 37.63], [-0.38, 2.33, 35.86], [3.76, 6.0, 35.86], [1.69, 7.46, 35.86], [0.6, 8.21, 34.15], [-1.6, 3.08, 33.95], [0.54, 1.73, 34.08], [-0.36, 2.18, 32.14], [3.89, 5.87, 32.42], [1.73, 7.16, 32.01], [-3.32, 2.47, 30.57], [-1.4, 3.18, 30.68], [0.26, 1.18, 30.34], [-5.95, 8.46, 48.14], [-5.93, 6.25, 48.41], [-3.75, 4.71, 48.47], [-4.87, 5.5, 46.86], [-2.9, 6.31, 46.63], [-2.86, 10.68, 46.57], [-3.47, 11.1, 44.6], [-5.34, 5.84, 44.8], [-3.25, 4.35, 44.64], [-4.53, 5.26, 42.94], [-0.39, 8.93, 42.94], [-4.53, 7.46, 42.94], [-3.49, 11.12, 41.17], [-5.57, 6.0, 41.17], [-3.49, 4.53, 41.17], [-4.53, 5.26, 39.4], [-0.39, 8.93, 39.4], [-2.45, 10.39, 39.4], [-3.49, 11.12, 37.63], [-5.57, 6.0, 37.63], [-3.49, 4.53, 37.63], [-4.53, 5.26, 35.86], [-0.39, 8.93, 35.86], [-2.45, 10.39, 35.86], [-3.48, 11.14, 34.17], [-5.68, 6.1, 33.98], [-3.6, 4.67, 34.14], [-4.52, 5.3, 32.32], [-4.24, 3.18, 32.28], [-2.34, 10.19, 32.41], [-3.39, 11.0, 30.82], [-5.61, 6.04, 30.67], [-3.5, 4.48, 30.18]], "largest_force_eV_per_A": 0.067}, "run_times": ["structure search with the learned potential PET-MAD and D3 (198 atoms): 674 s on 16 vCPUs (AMD EPYC).", "r²SCAN+rVV10 potentials and edges of a bulk crystal in our DFT code, 2 runs (2 to 3 atoms): 7 to 13 s each on 16 vCPUs (Intel Xeon).", "HSE06 band edges of a bulk crystal in our DFT code, 2 runs (2 to 3 atoms): 7 to 8 s each on 16 vCPUs (Intel Xeon).", "r²SCAN+rVV10 relaxation of a slab in our DFT code, 3 runs (66 to 198 atoms): 29 to 807 s each on 16 vCPUs (AMD EPYC, Intel Xeon).", "r²SCAN+rVV10 single point of a slab in our DFT code, 3 runs (66 to 198 atoms): 47 to 438 s each on 16 vCPUs (AMD EPYC, Intel Xeon)."]}